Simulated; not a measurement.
{"material": "Cmcm NbB(010) on Pnma YScO₃(001)", "family": "metals on semiconductors and insulators", "design": {"substrate": "YScO3", "film": "NbB", "fit": 1}, "method": "One abrupt interface between two stoichiometric slabs in vacuum, at 0 K, with the film strained to the substrate. Indices are on the axes of each space group's standard setting. Each crystal was relaxed beforehand in r²SCAN+rVV10 in VASP. The learned potential PET-MAD ranked its faces and endings, and with D3 chose the arrangement, and but for magnetic metals and some other magnets set the film's thinning and inner displacements and each slab's far face, which DFT holds as they are. r²SCAN+rVV10 in our DFT code (PAW, 480 eV, dipole correction) relaxed up to 6 Å on each side of the interface, and the same atoms of each slab alone, for up to three pairs of endings. The values are those of the pair with the highest work of separation less the cost of its two cuts, which is the potential's less what the bare slabs gain in DFT. Band edges are those of the unstrained bulk crystals in HSE06, plus any spin–orbit shift from r²SCAN in VASP, lined up by the atoms' potentials in each slab's middle, and followed to the interface along any field there.", "check_against_measurements": {"summary": "The barriers were compared with published measurements on 249 pairs, whatever face was measured and with a pair's two barriers related by its measured gap, and were 0.45 eV off for electrons and 0.53 for holes (root mean square), with the largest misses on wide gaps. Their differences between two substrates under one metal beat predicting none, though for electrons only narrowly without the gaps of over 5 eV, but those between two metals on one substrate didn't: they were 0.44 eV off against 0.38, though 70% of those measured at 0.2 eV or more had the right sign. The works were compared with those of 62 pairs, mostly from liquid drops on ceramics or glass and then raised by 28% (the median by which the solid metals' calculated surface energies exceed their liquids' measured surface tensions), and were 0.76 J/m² too high on average, most of all on nitrides, SiC and diamond, and their differences were worse than predicting none (1.04 against 0.54 J/m²). The dipole is unchecked. Where two metals' barriers were calculated to differ by 0.65 eV or more, the measured difference was typically a third of that, so a ranking of metals is the calculation's, and may not hold in real contacts. The 25 electron barriers that were calculated at 0.6 eV or less, with 1.5 eV or more for holes, were 0.5 eV too low on average. About a fifth of the library was added after this comparison: most of its magnets, ordered alloys and semimetals, every crystal of over 24 atoms, and those with Pr, Nd or a noble gas. Eleven electron barriers with those metals, seven of them Cr's, were then 0.77 eV off, or 0.43 without Cr on BN, which was 2.2 eV too low. Three more were stopped unfinished.", "properties": {"electron barrier": {"bar": "missed, with an error in a change of substrate of 0.63 eV, against a bar of 0.40 and 1.31 for predicting no change", "least_change_taken_as_resolved": "0.65 eV"}, "hole barrier": {"bar": "missed, with an error in a change of substrate of 0.80 eV, against a bar of 0.40 and 1.71 for predicting no change", "least_change_taken_as_resolved": "0.8 eV"}}, "failed": {"a barrier's change between two metals on one substrate": "an error of 0.44 eV, against a bar of 0.40 and 0.38 for predicting no change", "work of separation": "an error in a change of 1.04 J/m², against a bar of 0.45 and 0.54 for predicting no change"}}, "known_limit": "Against measurements of liquid metals on crystals with a gap, this method's works of separation did worse than predicting no change. They are those of ideal, clean faces, and can be many times the measured ones, above all on diamond, SiC and nitrides.", "warnings": ["Nothing tests how far the two crystals would react in time, or whether this interface could be grown. Other faces, endings or oxygen contents can give very different values."], "substrate": {"formula": "YScO3", "space_group": "Pnma", "lattice_lengths_A": [5.715, 7.888, 5.417], "face": "(001)", "cells_in_the_ending": 1, "outer_planes_before_relaxing": "O₂, O at 0.3 Å, Y₂Sc₂ at 1.0 Å, O at 1.7 Å", "on_the_relaxed_bare_face": "each element's outermost atom lies at a depth of 0.0 Å for O, 0.6 Å for Y and 0.8 Å for Sc", "hse06_gap_eV": 6.3, "r2scan_rvv10_gap_without_spin_orbit_coupling_eV": 5.03, "spin_orbit_coupling_included": true, "bare_ionisation_energy_eV": 6.77, "bare_electron_affinity_eV": 0.47}, "film": {"formula": "NbB", "space_group": "Cmcm", "lattice_lengths_A": [3.292, 8.725, 3.164], "face": "(010)", "cells_in_the_ending": 1, "outer_planes_before_relaxing": "Nb, B at 0.8 Å, B at 1.8 Å, Nb at 2.5 Å", "on_the_relaxed_bare_face": "each element's outermost atom lies at a depth of 0.0 Å for Nb and 0.8 Å for B", "note": "The lattice lengths are the unstrained crystal's, and the bare levels the strained film's.", "bare_work_function_eV": 4.28}, "fit": "9 cells of NbB(010) on 2 of YScO₃(001), with [103] along [110], in 90.2 Å² and 248 atoms; the film is strained by −0.7% and −3.2% in the plane and +1.1% along its normal", "values": {"electron_barrier_eV": 2.12, "hole_barrier_eV": 4.18, "work_of_separation_J_per_m2": 2.64, "shortest_distance_across_A": 1.99, "interface_dipole_eV": 1.69}, "standard_errors": {}, "definitions": {"electron_barrier_eV": "The substrate's conduction edge less the Fermi level.", "hole_barrier_eV": "The Fermi level less the substrate's valence edge.", "work_of_separation_J_per_m2": "The energy to part the interface into two relaxed slabs, with the film still strained.", "shortest_distance_across_A": "The shortest distance between an atom of the substrate and one of the film.", "interface_dipole_eV": "How far joining raises the film's levels against the substrate's, from where a common vacuum level puts them."}, "search": ["the learned potential PET-MAD, with D3's dispersion, relaxed 32 placings, and has a work of separation of 2.79 J/m² for this one", "YScO₃ ends, before relaxing and in one cell of its face, in O₂, O at 0.3 Å, Y₂Sc₂ at 1.0 Å, O at 1.7 Å", "NbB ends, before relaxing and in one cell of its face, in Nb, B at 0.8 Å, B at 1.8 Å, Nb at 2.5 Å"], "other_endings": [], "bonding": "shortest distance across 1.99 Å (Nb–O, the film's atom first); contacts within 1.17 times their covalent radii and 0.7 Å of both atoms' shortest: Nb–O 10.0 per nm² at 1.99–2.45 Å, Nb–Sc 2.2 per nm² at 3.30–3.64 Å, Nb–Y 1.1 per nm² at 3.35 Å", "structure": {"cell_A": [[5.715, 7.888, 0.0], [-5.715, 7.888, 0.0], [0.0, 0.0, 44.8]], "symbols": "O O O Y Sc Sc Y O O O O O O Y Sc Sc Y O O O O O O Y Sc Sc Y O O O O O O Y Sc Sc Y O O O O O O Y Sc Sc Y O O O O O O Y Sc Sc Y O O O O O O Y Sc Sc Y O O O O O O Y Sc Sc Y O O O O O O Y Sc Sc Y O O O O O O Y Sc Sc Y O O O O O O Y Sc Sc Y O O O O O O Y Sc Sc Y O O O O O O Y Sc Sc Y O O O O O O Y Sc Sc Y O O O Nb B B Nb Nb B B Nb Nb B B Nb Nb B B Nb Nb B B Nb Nb B B Nb Nb B B Nb Nb B B Nb Nb B B Nb Nb B B Nb Nb B B Nb Nb B B Nb Nb B B Nb Nb B B Nb Nb B B Nb Nb B B Nb Nb B B Nb Nb B B Nb Nb B B Nb Nb B B Nb Nb B B Nb Nb B B Nb Nb B B Nb Nb B B Nb Nb B B Nb Nb B B Nb Nb B B Nb", "substrate_atoms": 140, "positions_from_the_learned_potential_A": [[2.09, 3.76, 6.86], [-3.62, 8.07, 6.86], [0.33, 5.92, 7.13], [-2.64, 9.86, 7.6], [-5.49, 7.85, 7.65], [0.22, 3.98, 7.64], [2.61, 5.92, 7.63], [-0.37, 9.86, 7.89], [-1.65, 12.37, 8.72], [4.07, 7.34, 8.72], [1.08, 4.36, 9.41], [1.09, 7.46, 9.41], [-3.18, 9.86, 9.67], [-0.36, 13.8, 10.18], [-2.81, 7.87, 10.35], [-2.81, 11.85, 10.35], [0.38, 1.97, 10.46], [3.2, 5.92, 11.05], [-1.1, 11.26, 11.39], [-1.1, 8.46, 11.39], [1.76, 3.41, 12.02], [-3.96, 8.42, 12.02], [0.33, 5.92, 12.35], [-2.49, 9.86, 12.95], [0.0, 0.0, 13.05], [0.0, 3.94, 13.05], [2.49, 5.92, 13.15], [-0.33, 9.86, 13.75], [-1.76, 12.36, 14.07], [3.96, 7.36, 14.07], [1.1, 4.48, 14.73], [1.1, 7.36, 14.73], [-3.18, 9.86, 15.05], [-0.36, 13.8, 15.65], [-2.86, 7.89, 15.76], [-2.86, 11.83, 15.76], [0.36, 1.97, 15.86], [3.18, 5.92, 16.46], [-1.1, 11.3, 16.78], [-1.1, 8.42, 16.78], [1.76, 3.41, 17.44], [-3.96, 8.42, 17.44], [0.33, 5.92, 17.76], [-2.49, 9.86, 18.36], [0.0, 0.0, 18.47], [0.0, 3.94, 18.47], [2.49, 5.92, 18.57], [-0.33, 9.86, 19.17], [-1.76, 12.36, 19.49], [3.96, 7.36, 19.49], [1.11, 4.48, 20.14], [1.07, 7.38, 20.18], [-3.19, 9.86, 20.5], [-0.37, 13.85, 21.03], [-2.88, 7.9, 21.12], [2.84, 3.93, 21.15], [0.32, 1.97, 21.29], [3.18, 5.91, 21.81], [-1.2, 11.17, 22.31], [-1.15, 8.4, 22.31], [1.69, 3.41, 22.84], [-4.06, 8.33, 22.82], [0.36, 5.94, 23.2], [-2.61, 9.79, 23.76], [5.6, 7.84, 23.94], [0.05, 4.01, 23.97], [2.61, 5.89, 23.93], [-0.27, 9.79, 24.81], [-1.81, 12.27, 24.93], [3.66, 7.71, 24.61], [2.09, 11.65, 6.86], [2.09, 8.07, 6.86], [0.33, 13.8, 7.13], [3.08, 9.86, 7.6], [0.22, 7.85, 7.65], [0.22, 11.87, 7.64], [-3.11, 5.92, 7.63], [-0.37, 1.97, 7.89], [-1.65, 4.49, 8.72], [-1.65, 7.34, 8.72], [1.08, 12.25, 9.41], [-4.63, 7.46, 9.41], [2.53, 9.86, 9.67], [-0.36, 5.91, 10.18], [2.9, 7.87, 10.35], [-2.81, 3.96, 10.35], [0.38, 9.86, 10.46], [-2.52, 5.92, 11.05], [-1.1, 3.38, 11.39], [4.61, 8.46, 11.39], [1.76, 11.3, 12.02], [1.76, 8.42, 12.02], [0.33, 13.8, 12.35], [3.22, 9.86, 12.95], [-0.0, 7.89, 13.05], [0.0, 11.83, 13.05], [-3.22, 5.92, 13.15], [-0.33, 1.97, 13.75], [-1.76, 4.48, 14.07], [-1.76, 7.36, 14.07], [1.1, 12.36, 14.73], [-4.61, 7.36, 14.73], [2.53, 9.86, 15.05], [-0.36, 5.92, 15.65], [2.86, 7.89, 15.76], [2.86, 11.83, 15.76], [0.36, 9.86, 15.86], [-2.53, 5.92, 16.46], [-1.1, 3.41, 16.78], [4.61, 8.42, 16.78], [1.76, 11.3, 17.44], [1.76, 8.42, 17.44], [0.33, 13.8, 17.76], [3.22, 9.86, 18.36], [-0.0, 7.89, 18.47], [0.0, 11.83, 18.47], [-3.22, 5.92, 18.57], [-0.33, 1.97, 19.17], [-1.76, 4.48, 19.49], [-1.76, 7.36, 19.49], [1.08, 12.36, 20.16], [-4.6, 7.34, 20.13], [2.53, 9.86, 20.49], [-0.36, 5.89, 21.05], [2.85, 7.91, 21.17], [2.85, 11.82, 21.14], [0.33, 9.83, 21.26], [-2.54, 5.93, 21.79], [-1.1, 3.43, 22.21], [4.63, 8.35, 22.16], [1.67, 11.34, 22.83], [1.66, 8.51, 22.83], [0.23, 13.76, 23.23], [3.18, 9.99, 23.84], [0.04, 7.89, 23.9], [-0.04, 11.76, 23.89], [-3.26, 6.0, 23.81], [-0.32, 1.98, 24.51], [-1.91, 4.39, 24.57], [-2.26, 7.78, 24.91], [0.03, 9.73, 37.94], [-0.28, 7.54, 37.16], [0.99, 8.42, 36.2], [-1.24, 8.86, 35.41], [0.99, 8.42, 33.59], [0.67, 6.23, 32.81], [0.03, 9.74, 31.8], [-0.28, 7.54, 31.03], [0.03, 9.73, 29.2], [-0.29, 7.54, 28.42], [0.97, 8.4, 27.48], [0.69, 6.22, 26.68], [1.94, 7.11, 37.94], [1.62, 4.91, 37.16], [2.89, 5.79, 36.2], [0.67, 6.23, 35.41], [2.89, 5.79, 33.59], [2.57, 3.6, 32.81], [1.94, 7.11, 31.8], [1.62, 4.92, 31.02], [1.95, 7.11, 29.2], [1.62, 4.91, 28.39], [2.89, 5.81, 27.47], [2.61, 3.67, 26.57], [-1.87, 12.36, 37.94], [-2.19, 10.17, 37.16], [-0.92, 11.05, 36.2], [2.57, 3.6, 35.41], [-0.92, 11.05, 33.59], [-1.24, 8.86, 32.81], [-1.87, 12.37, 31.8], [-2.19, 10.18, 31.03], [-1.87, 12.38, 29.19], [-2.19, 10.18, 28.39], [-0.93, 11.05, 27.51], [-1.23, 8.83, 26.56], [-2.51, 7.98, 37.94], [-2.82, 5.79, 37.16], [-1.55, 6.67, 36.2], [-3.78, 7.11, 35.41], [-1.55, 6.67, 33.59], [-1.87, 4.48, 32.81], [-2.51, 7.98, 31.8], [-2.83, 5.79, 31.02], [-2.51, 7.99, 29.2], [-2.83, 5.79, 28.39], [-1.54, 6.64, 27.5], [-1.91, 4.48, 26.55], [-0.6, 5.35, 37.94], [-0.92, 3.16, 37.16], [0.35, 4.04, 36.2], [-1.87, 4.48, 35.41], [0.35, 4.04, 33.59], [0.03, 1.85, 32.81], [-0.6, 5.35, 31.8], [-0.92, 3.16, 31.02], [-0.6, 5.33, 29.19], [-0.93, 3.15, 28.34], [0.34, 4.03, 27.41], [0.09, 1.87, 26.51], [1.3, 2.72, 37.94], [-4.73, 8.42, 37.16], [-3.46, 9.3, 36.2], [0.03, 1.85, 35.41], [-3.46, 9.3, 33.59], [-3.78, 7.11, 32.81], [1.3, 2.73, 31.8], [-4.73, 8.42, 31.01], [1.3, 2.73, 29.18], [-4.72, 8.43, 28.35], [-3.45, 9.34, 27.45], [-3.68, 7.18, 26.6], [2.57, 11.49, 37.94], [2.26, 9.3, 37.16], [3.53, 10.17, 36.2], [1.3, 10.61, 35.41], [3.53, 10.18, 33.59], [3.21, 7.99, 32.81], [2.57, 11.49, 31.8], [2.26, 9.3, 31.02], [2.57, 11.48, 29.16], [2.24, 9.3, 28.36], [3.51, 10.16, 27.38], [3.16, 7.95, 26.55], [4.48, 8.86, 37.94], [4.16, 6.67, 37.16], [5.43, 7.54, 36.2], [3.21, 7.98, 35.41], [5.43, 7.55, 33.59], [-0.6, 13.24, 32.81], [4.48, 8.86, 31.8], [4.16, 6.67, 31.02], [4.48, 8.86, 29.14], [4.18, 6.68, 28.34], [5.45, 7.55, 27.38], [-0.59, 13.19, 26.55], [0.67, 14.12, 37.94], [0.35, 11.92, 37.16], [1.62, 12.8, 36.2], [-0.6, 13.24, 35.41], [1.62, 12.81, 33.59], [1.3, 10.62, 32.81], [0.67, 14.12, 31.8], [0.35, 11.93, 31.02], [0.67, 14.13, 29.17], [0.36, 11.93, 28.37], [1.62, 12.8, 27.41], [1.17, 10.54, 26.57]], "relaxed_positions_A": [[2.09, 3.76, 6.86], [-3.62, 8.07, 6.86], [0.33, 5.92, 7.13], [-2.64, 9.86, 7.6], [-5.49, 7.85, 7.65], [0.22, 3.98, 7.64], [2.61, 5.92, 7.63], [-0.37, 9.86, 7.89], [-1.65, 12.37, 8.72], [4.07, 7.34, 8.72], [1.08, 4.36, 9.41], [1.09, 7.46, 9.41], [-3.18, 9.86, 9.67], [-0.36, 13.8, 10.18], [-2.81, 7.87, 10.35], [-2.81, 11.85, 10.35], [0.38, 1.97, 10.46], [3.2, 5.92, 11.05], [-1.1, 11.26, 11.39], [-1.1, 8.46, 11.39], [1.76, 3.41, 12.02], [-3.96, 8.42, 12.02], [0.33, 5.92, 12.35], [-2.49, 9.86, 12.95], [0.0, 0.0, 13.05], [0.0, 3.94, 13.05], [2.49, 5.92, 13.15], [-0.33, 9.86, 13.75], [-1.76, 12.36, 14.07], [3.96, 7.36, 14.07], [1.1, 4.48, 14.73], [1.1, 7.36, 14.73], [-3.18, 9.86, 15.05], [-0.36, 13.8, 15.65], [-2.86, 7.89, 15.76], [-2.86, 11.83, 15.76], [0.36, 1.97, 15.86], [3.18, 5.92, 16.46], [-1.1, 11.3, 16.78], [-1.1, 8.42, 16.78], [1.76, 3.41, 17.44], [-3.96, 8.42, 17.44], [0.33, 5.92, 17.76], [-2.49, 9.86, 18.36], [0.0, 0.0, 18.47], [0.0, 3.94, 18.47], [2.49, 5.92, 18.57], [-0.33, 9.86, 19.17], [-1.76, 12.36, 19.49], [3.96, 7.36, 19.49], [1.11, 4.49, 20.13], [1.08, 7.37, 20.16], [-3.19, 9.86, 20.46], [-0.37, 13.84, 21.03], [-2.87, 7.91, 21.14], [2.84, 3.93, 21.16], [0.34, 1.96, 21.3], [3.18, 5.9, 21.81], [-1.2, 11.17, 22.29], [-1.12, 8.36, 22.26], [1.68, 3.4, 22.81], [-4.05, 8.38, 22.8], [0.32, 5.93, 23.24], [-2.61, 9.83, 23.79], [5.65, 7.82, 23.93], [0.01, 3.98, 23.92], [2.57, 5.9, 23.96], [-0.29, 9.81, 24.8], [-1.82, 12.27, 24.93], [3.73, 7.64, 24.66], [2.09, 11.65, 6.86], [2.09, 8.07, 6.86], [0.33, 13.8, 7.13], [3.08, 9.86, 7.6], [0.22, 7.85, 7.65], [0.22, 11.87, 7.64], [-3.11, 5.92, 7.63], [-0.37, 1.97, 7.89], [-1.65, 4.49, 8.72], [-1.65, 7.34, 8.72], [1.08, 12.25, 9.41], [-4.63, 7.46, 9.41], [2.53, 9.86, 9.67], [-0.36, 5.91, 10.18], [2.9, 7.87, 10.35], [-2.81, 3.96, 10.35], [0.38, 9.86, 10.46], [-2.52, 5.92, 11.05], [-1.1, 3.38, 11.39], [4.61, 8.46, 11.39], [1.76, 11.3, 12.02], [1.76, 8.42, 12.02], [0.33, 13.8, 12.35], [3.22, 9.86, 12.95], [0.0, 7.89, 13.05], [0.0, 11.83, 13.05], [-3.22, 5.92, 13.15], [-0.33, 1.97, 13.75], [-1.76, 4.48, 14.07], [-1.76, 7.36, 14.07], [1.1, 12.36, 14.73], [-4.61, 7.36, 14.73], [2.53, 9.86, 15.05], [-0.36, 5.92, 15.65], [2.86, 7.89, 15.76], [2.86, 11.83, 15.76], [0.36, 9.86, 15.86], [-2.53, 5.92, 16.46], [-1.1, 3.41, 16.78], [4.61, 8.42, 16.78], [1.76, 11.3, 17.44], [1.76, 8.42, 17.44], [0.33, 13.8, 17.76], [3.22, 9.86, 18.36], [0.0, 7.89, 18.47], [0.0, 11.83, 18.47], [-3.22, 5.92, 18.57], [-0.33, 1.97, 19.17], [-1.76, 4.48, 19.49], [-1.76, 7.36, 19.49], [1.09, 12.37, 20.14], [-4.6, 7.35, 20.12], [2.52, 9.85, 20.47], [-0.36, 5.91, 21.08], [2.85, 7.89, 21.18], [2.84, 11.81, 21.15], [0.34, 9.81, 21.29], [-2.55, 5.92, 21.78], [-1.11, 3.43, 22.2], [4.61, 8.38, 22.18], [1.66, 11.28, 22.81], [1.67, 8.46, 22.83], [0.28, 13.75, 23.18], [3.2, 9.9, 23.78], [0.0, 7.89, 23.93], [-0.06, 11.78, 23.86], [-3.21, 5.99, 23.85], [-0.33, 1.96, 24.53], [-1.95, 4.33, 24.61], [-2.22, 7.81, 24.89], [0.02, 9.75, 37.99], [-0.29, 7.56, 37.21], [0.98, 8.44, 36.25], [-1.25, 8.88, 35.46], [0.98, 8.44, 33.63], [0.66, 6.25, 32.85], [0.02, 9.76, 31.84], [-0.3, 7.56, 31.08], [0.02, 9.76, 29.23], [-0.29, 7.56, 28.43], [0.97, 8.42, 27.5], [0.67, 6.22, 26.7], [1.93, 7.12, 37.99], [1.61, 4.93, 37.21], [2.88, 5.81, 36.25], [0.66, 6.25, 35.46], [2.88, 5.81, 33.63], [2.56, 3.62, 32.85], [1.93, 7.13, 31.84], [1.61, 4.93, 31.08], [1.94, 7.13, 29.23], [1.61, 4.92, 28.41], [2.88, 5.84, 27.5], [2.56, 3.69, 26.6], [-1.88, 12.38, 37.99], [-2.2, 10.19, 37.21], [-0.93, 11.07, 36.25], [2.56, 3.62, 35.46], [-0.93, 11.07, 33.63], [-1.25, 8.88, 32.85], [-1.88, 12.39, 31.84], [-2.2, 10.2, 31.08], [-1.88, 12.39, 29.21], [-2.2, 10.2, 28.41], [-0.94, 11.07, 27.52], [-1.22, 8.84, 26.58], [-2.52, 8.0, 37.99], [-2.83, 5.81, 37.21], [-1.56, 6.69, 36.25], [-3.79, 7.12, 35.46], [-1.56, 6.69, 33.63], [-1.88, 4.5, 32.85], [-2.52, 8.0, 31.84], [-2.84, 5.81, 31.08], [-2.52, 8.02, 29.22], [-2.84, 5.81, 28.41], [-1.55, 6.66, 27.51], [-1.89, 4.52, 26.59], [-0.61, 5.37, 37.99], [-0.93, 3.18, 37.21], [0.34, 4.06, 36.25], [-1.88, 4.49, 35.46], [0.34, 4.06, 33.63], [0.02, 1.87, 32.85], [-0.61, 5.37, 31.84], [-0.93, 3.18, 31.07], [-0.61, 5.36, 29.23], [-0.93, 3.17, 28.37], [0.33, 4.04, 27.48], [0.13, 1.9, 26.53], [1.29, 2.74, 37.99], [-4.74, 8.44, 37.21], [-3.47, 9.32, 36.25], [0.02, 1.87, 35.46], [-3.47, 9.32, 33.63], [-3.79, 7.13, 32.85], [1.29, 2.74, 31.84], [-4.74, 8.44, 31.07], [1.3, 2.74, 29.22], [-4.74, 8.45, 28.38], [-3.45, 9.36, 27.48], [-3.71, 7.21, 26.63], [2.56, 11.51, 37.99], [2.25, 9.31, 37.21], [3.52, 10.19, 36.25], [1.29, 10.63, 35.46], [3.52, 10.19, 33.63], [3.2, 8.0, 32.85], [2.56, 11.51, 31.84], [2.25, 9.32, 31.07], [2.57, 11.51, 29.2], [2.24, 9.33, 28.38], [3.5, 10.2, 27.42], [3.13, 7.96, 26.58], [4.47, 8.88, 37.99], [4.15, 6.68, 37.21], [5.42, 7.56, 36.25], [3.2, 8.0, 35.46], [5.42, 7.57, 33.63], [-0.61, 13.26, 32.85], [4.47, 8.88, 31.84], [4.16, 6.69, 31.07], [4.47, 8.88, 29.17], [4.17, 6.7, 28.36], [5.45, 7.56, 27.42], [-0.6, 13.19, 26.59], [0.66, 14.14, 37.99], [0.34, 11.94, 37.21], [1.61, 12.82, 36.25], [-0.61, 13.26, 35.46], [1.61, 12.82, 33.63], [1.29, 10.63, 32.85], [0.66, 14.14, 31.84], [0.34, 11.95, 31.07], [0.67, 14.15, 29.2], [0.36, 11.96, 28.42], [1.61, 12.83, 27.45], [1.16, 10.59, 26.61]], "largest_force_eV_per_A": 0.069}, "run_times": ["structure search with the learned potential PET-MAD and D3 (248 atoms): 404 s on 16 vCPUs (AMD EPYC).", "r²SCAN+rVV10 potentials and edges of a bulk crystal in our DFT code (20 atoms): 13 s on 16 vCPUs (AMD EPYC).", "HSE06 band edges of a bulk crystal in our DFT code (20 atoms): 14 s on 60 vCPUs (AMD EPYC).", "r²SCAN+rVV10 relaxation of a slab in our DFT code, 3 runs (108 to 248 atoms): 74 to 1,148 s each on 16 vCPUs (AMD EPYC, Intel Xeon).", "r²SCAN+rVV10 single point of a slab in our DFT code (248 atoms): 216 s on 60 vCPUs (AMD EPYC).", "r²SCAN+rVV10 single point of a slab in our DFT code, 2 runs (108 to 140 atoms): 191 to 195 s each on 16 vCPUs (Intel Xeon)."]}